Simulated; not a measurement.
{"property": "how strain changes a point defect's energies", "host": "wurtzite ZnO", "formula": "ZnO", "defect": "Li on a site of Zn paired with an interstitial H", "symbol": "Li_Zn–H_i", "method": "Plane-wave PAW DFT, in a supercell of 140 sites with one k-point away from Γ, Gaussian smearing of 0.01 eV and no symmetry, at 0 K and without vibrations, dispersion or spin–orbit coupling. Each charge starts from its own lowest site, structure and spin, which a search of many sites, rebonded shapes and random moves had found in r²SCAN and HSE06, without strain and with an older build. HSE06 relaxed the atoms to 0.005 eV/Å without strain, and to 0.01 at each strain of the series. DD-r²SCAN and r²SCAN each moved the atoms again, without strain. Each method has its own lattice and elastic constants, and its cutoff's middle is 510 eV in HSE06, 570 eV in DD-r²SCAN and 570 eV in r²SCAN. DD-r²SCAN is a dielectric-dependent global hybrid on r²SCAN, whose 23.1% of exact exchange is the inverse of r²SCAN's optical permittivity. Each relaxed cell was searched for lower electronic states. A strained one starts from the unstrained structure and magnetic order, so another form may come lower under strain. Dipoles come from the stress less the perfect supercell's, averaged over the defect's own symmetry.", "known_error": "Against measurements, and as a share of their mean size, HSE06 missed the volumes of 12 dopants in Si, Ge, GaAs and diamond by 20% on average, the pressure shifts of 16 levels in Si, Ge, GaAs and InP by 19%, and the traceless dipoles of 6 defects in Si and diamond by 26%, with every clear sign right. Most of those levels' shifts are largely the band's own. No other host was checked, and so no oxide or nitride.", "definitions": "Strain and stress are positive in tension. The conventional cell's a lies along x and its b in the plane of x and y, and tensors are listed as xx, yy, zz, yz, xz and xy. The elastic dipole is minus the formation energy's slope in the strain, with the atoms' chemical potentials fixed. The relaxation volume is that energy's slope in the pressure, where 1 Å³ is 6.24 meV/GPa. It's the crystal's change of volume at a fixed number of sites. An atom's listed neighbours are only its nearest, and may leave out bonds that are over about a tenth longer. Under biaxial strain the crystal is a film on the named plane with a free face, and under uniaxial stress a bar along the named direction with free sides, both by linear elasticity. The values hold only for the printed form and its copies under the host's symmetry. Any form on an unlike site or along an unlike bond (basal instead of along c, or the reverse) wasn't strained, though it can lie close in energy and have slopes of the other sign.", "notes": [], "host_crystal": {"space_group": "P6_3mc", "a_b_c_Å": {"HSE06": [3.249, 3.249, 5.221], "DD-r²SCAN": [3.226, 3.226, 5.176], "r²SCAN": [3.236, 3.236, 5.211]}, "volume_per_atom_Å3": {"HSE06": 11.94, "DD-r²SCAN": 11.66, "r²SCAN": 11.81}, "bulk_modulus_GPa": {"HSE06": 145, "DD-r²SCAN": 158, "r²SCAN": 150}, "elastic_constants_in_HSE06_GPa": {"C11": 213, "C12": 121, "C13": 105, "C33": 219, "C44": 43, "C66": 46}, "band_gap_eV": {"HSE06": 2.52, "DD-r²SCAN": 3.41, "r²SCAN": 1.26}, "gap_under_pressure_meV_per_GPa": {"HSE06": 16.1, "DD-r²SCAN": 15.4, "r²SCAN": 10.3}}, "states": [{"charge": 0, "net_spin_μB": 0, "structure_in_HSE06": {"point_group_within_0.1_Å": "3m", "in_words": "One H lies between the sites, with 1 O at 0.96 Å. One Li has 3 O at 1.88 Å, 1 H at 2.04 Å and 3 Zn at 2.62 Å, and lies 0.85 Å from a site of Zn, which in the perfect crystal has 4 neighbours at a mean 1.98 Å.", "nearest_atoms_Å": ["H 0.00 0.01 1.02", "Li 0.00 -0.01 -1.02", "O 0.00 0.00 1.98", "O 1.62 -0.94 -0.82", "O -1.62 -0.94 -0.82", "O 0.00 1.87 -0.82", "Zn 1.68 -0.97 -2.79", "Zn -1.68 -0.97 -2.79", "Zn 0.00 1.93 -2.79"]}, "Bader_charges_and_volumes_in_HSE06": "H +0.57 e and 2.5 Å³; Li +0.88 e and 2.9 Å³; the perfect host's O -1.31 e and 13.4 Å³; the perfect host's Zn +1.31 e and 10.4 Å³", "elastic_dipole_eV": {"HSE06": [1.6, 1.6, 2.6, 0.0, 0.0, 0.0], "DD-r²SCAN": [1.5, 1.5, 2.3, 0.0, 0.0, 0.0], "r²SCAN": [1.6, 1.6, 2.1, 0.0, 0.0, 0.0]}, "relaxation_volume_Å3": {"HSE06": 2.1, "DD-r²SCAN": 1.8, "r²SCAN": 1.9}, "slopes_of_the_formation_energy": {"meV_per_%_of_biaxial_strain": {"(0 0 1)": {"HSE06": -6, "DD-r²SCAN": -7, "r²SCAN": -10}}, "meV_per_%_of_strain_under_uniaxial_stress": {"[1 0 0]": {"HSE06": -2, "DD-r²SCAN": -2, "r²SCAN": -3}}}}], "agreement_of_the_methods": "Each of the defect's volumes and slopes has 3 methods. Of the 2 that aren't close to zero, they agree on every sign, and their range is a median 26% of the largest size.", "series_in_HSE06": {"hydrostatic_pressure": {"volume_change_%": [-1.5, 0.0, 1.5], "pressure_GPa": [2.25, 0.0, -2.1], "band_gap_eV": [2.559, 2.524, 2.489], "charge_0": {"change_in_formation_energy_meV": [25, 0, -32], "mean_distance_from_H_to_its_1_nearest_O_Å": [0.96, 0.96, 0.96], "mean_distance_from_Li_to_its_3_nearest_O_Å": [1.867, 1.884, 1.901]}}, "biaxial_strain_on_(0 0 1)": {"strain_%": [-2.0, -1.0, 0.0, 1.0, 2.0], "stress_GPa": [-4.88, -2.39, 0.0, 2.27, 4.43], "volume_change_per_unit_strain": 1.04, "band_gap_eV": [2.508, 2.519, 2.524, 2.523, 2.516], "charge_0": {"change_in_formation_energy_meV": [3, 4, 0, -9, -24], "mean_distance_from_H_to_its_1_nearest_O_Å": [0.959, 0.96, 0.96, 0.961, 0.961], "mean_distance_from_Li_to_its_3_nearest_O_Å": [1.836, 1.859, 1.884, 1.91, 1.938]}}, "uniaxial_stress_along_[1 0 0]": {"strain_%": [-1.0, 0.0, 1.0], "stress_GPa": [-1.33, 0.0, 1.3], "volume_change_per_unit_strain": 0.29, "band_gap_eV": [2.506, 2.524, 2.507], "charge_0": {"change_in_formation_energy_meV": [1, 0, -3], "mean_distance_from_H_to_its_1_nearest_O_Å": [0.96, 0.96, 0.96], "mean_distance_from_Li_to_its_3_nearest_O_Å": [1.877, 1.884, 1.891]}}}, "run_times": ["HSE06 relaxation and search for lower states of the perfect supercell, in the DFT code (140 atoms): 24 s on one H200.", "HSE06 relaxation and search for lower states, in the DFT code (141 atoms): 31 s on one H100.", "HSE06 relaxations and searches for lower states under strain of the perfect supercell, in the DFT code (140 atoms): 40 s on one H100.", "HSE06 relaxations and searches for lower states under strain of the perfect supercell, in the DFT code, 2 runs (140 atoms): 40 to 72 s each on one H200.", "HSE06 relaxations and searches for lower states under strain, in the DFT code (141 atoms): 174 s on one H100.", "DD-r²SCAN relaxation and search for lower states of the perfect supercell, in the DFT code (140 atoms): 31 s on one H200.", "DD-r²SCAN relaxation and search for lower states, in the DFT code (141 atoms): 38 s on one H100.", "r²SCAN relaxation and search for lower states of the perfect supercell, in the DFT code (140 atoms): 112 s on 8 vCPUs (AMD EPYC).", "r²SCAN relaxation and search for lower states, in the DFT code (141 atoms): 212 s on 8 vCPUs (Intel Xeon)."]}